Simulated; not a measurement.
{"series": "The ideal strength of diamond-cubic Si in tension along [1 1 1], with a guest on 1 of 8 Si sites", "what_changes": "the guest", "about": "These values are gathered from the members' own records, and the series may have further members that aren't given here. A pair of members is compared in the methods that have both. The methods disagree on it if two put it in opposite orders, each by more than any stated margin, and it's otherwise too close to tell if one is within that margin. Signs are counted likewise. A percentage is null where the mean size is within the margin. Agreement between methods doesn't show that they're right.", "quantities": [{"quantity": "the peak stress, in GPa", "methods_and_checks": ["The ideal strength is the first peak of the true stress against the engineering strain, along a path that keeps the cell's periodicity and the symmetry that the load leaves. It is an upper bound for a crystal with no defects, and real ones usually fail far below it. But where a guest's first peak comes at under 65% of the strain of the pure host's, its path is followed on, and a clearly higher peak is given in its place, unless the cell keeps a strain of over 5% along the load, or a change in energy of over 0.2 eV, once it's unloaded from there. Each functional followed its own path in VASP 6.6.1 (a patched build), but any value of HSE06's is an estimate from a single point. Earlier instabilities were tested only in the pure host. Values of this sort haven't been checked against measurements."], "members": [{"member": "B", "r2SCAN": 23.4, "PBEsol": 23.2, "RPBE": 20.6, "HSE06": 25.3}, {"member": "C", "r2SCAN": 18.9, "PBEsol": 18.8, "RPBE": 16.2, "HSE06": 20.4}, {"member": "Ge", "note": "HSE06's estimate is rough, since on its coarser k-mesh the same estimate of r²SCAN's own stress is 9% off.", "r2SCAN": 20.5, "PBEsol": 19.5, "RPBE": 17.4, "HSE06": 21.6}, {"member": "As", "r2SCAN": 14.9, "PBEsol": 15.0, "RPBE": 12.6, "HSE06": 15.8}, {"member": "Sn", "note": "HSE06's estimate is rough, since on its coarser k-mesh the same estimate of r²SCAN's own stress is 10% off.", "r2SCAN": 18.2, "PBEsol": 17.4, "RPBE": 15.3, "HSE06": 19.6}], "agreement": {"margin": 0.2, "all methods": {"on_each_member's_sign": {"agree": 5, "disagree": 0}, "on_each_pair's_order": {"agree": 10, "disagree": 0}}, "PBEsol against r2SCAN": {"on_each_member's_sign": {"agree": 5, "disagree": 0}, "on_each_pair's_order": {"agree": 10, "disagree": 0}, "mean_difference": -0.4, "mean_absolute_difference_as_percent_of_the_mean_size": 2.3, "mean_absolute_difference_in_changes_between_members_as_percent_of_their_mean_size": 15.0}, "RPBE against r2SCAN": {"on_each_member's_sign": {"agree": 5, "disagree": 0}, "on_each_pair's_order": {"agree": 10, "disagree": 0}, "mean_difference": -2.76, "mean_absolute_difference_as_percent_of_the_mean_size": 14.4, "mean_absolute_difference_in_changes_between_members_as_percent_of_their_mean_size": 9.3}, "HSE06 against r2SCAN": {"on_each_member's_sign": {"agree": 5, "disagree": 0}, "on_each_pair's_order": {"agree": 10, "disagree": 0}, "mean_difference": 1.36, "mean_absolute_difference_as_percent_of_the_mean_size": 7.1, "mean_absolute_difference_in_changes_between_members_as_percent_of_their_mean_size": 12.4}}}, {"quantity": "the peak stress's change from the pure host's, in per cent", "methods_and_checks": ["The ideal strength is the first peak of the true stress against the engineering strain, along a path that keeps the cell's periodicity and the symmetry that the load leaves. It is an upper bound for a crystal with no defects, and real ones usually fail far below it. But where a guest's first peak comes at under 65% of the strain of the pure host's, its path is followed on, and a clearly higher peak is given in its place, unless the cell keeps a strain of over 5% along the load, or a change in energy of over 0.2 eV, once it's unloaded from there. Each functional followed its own path in VASP 6.6.1 (a patched build), but any value of HSE06's is an estimate from a single point. Earlier instabilities were tested only in the pure host. Values of this sort haven't been checked against measurements."], "members": [{"member": "B", "r2SCAN": 9.5, "PBEsol": 14.5, "RPBE": 11.9}, {"member": "C", "r2SCAN": -11.7, "PBEsol": -6.8, "RPBE": -11.6}, {"member": "Ge", "note": "HSE06's estimate is rough, since on its coarser k-mesh the same estimate of r²SCAN's own stress is 9% off.", "r2SCAN": -4.1, "PBEsol": -3.4, "RPBE": -5.5}, {"member": "As", "r2SCAN": -30.2, "PBEsol": -25.6, "RPBE": -31.3}, {"member": "Sn", "note": "HSE06's estimate is rough, since on its coarser k-mesh the same estimate of r²SCAN's own stress is 10% off.", "r2SCAN": -14.7, "PBEsol": -14.2, "RPBE": -16.4}], "agreement": {"margin": 2.0, "all methods": {"on_each_member's_sign": {"agree": 5, "disagree": 0}, "on_each_pair's_order": {"agree": 10, "disagree": 0}}, "PBEsol against r2SCAN": {"on_each_member's_sign": {"agree": 5, "disagree": 0}, "on_each_pair's_order": {"agree": 10, "disagree": 0}, "mean_difference": 3.14, "mean_absolute_difference_as_percent_of_the_mean_size": 22.4, "mean_absolute_difference_in_changes_between_members_as_percent_of_their_mean_size": 14.7}, "RPBE against r2SCAN": {"on_each_member's_sign": {"agree": 5, "disagree": 0}, "on_each_pair's_order": {"agree": 10, "disagree": 0}, "mean_difference": -0.34, "mean_absolute_difference_as_percent_of_the_mean_size": 9.5, "mean_absolute_difference_in_changes_between_members_as_percent_of_their_mean_size": 10.8}}}]}